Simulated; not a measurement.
{"material": "Cmc2₁ Gd₃GaO₆(110) on R-3m KHoS₂(0001)", "family": "junctions of semiconductors and insulators", "design": {"substrate": "KHoS2", "film": "Gd3GaO6", "fit": 1}, "method": "One abrupt interface between two stoichiometric slabs in vacuum, at 0 K, with the film strained to the substrate. Indices are on the axes of each space group's standard setting. Each crystal was relaxed beforehand in r²SCAN+rVV10 in VASP. The learned potential PET-MAD ranked its faces and endings, and with D3 chose the arrangement, and but for magnetic metals and some other magnets set the film's thinning and inner displacements and each slab's far face, which DFT holds as they are. r²SCAN+rVV10 in our DFT code (PAW, 480 eV, dipole correction) relaxed up to 6 Å on each side of the interface, and the same atoms of each slab alone, for up to three pairs of endings. The values are those of the pair with the highest work of separation less the cost of its two cuts, which is the potential's less what the bare slabs gain in DFT. Band edges are those of the unstrained bulk crystals in HSE06, plus any spin–orbit shift from r²SCAN in VASP, lined up by the atoms' potentials in each slab's middle, and followed to the interface along any field there.", "check_against_measurements": {"summary": "The valence offsets were compared with published measurements on 103 pairs, whatever face was measured, and the conduction offsets on 40, many of them derived from measured gaps. They were 0.91 and 0.93 eV off (root mean square). Half of the valence offsets were within 0.38 eV, but 19 missed by over 1 eV, and the worst by 3.9 eV. Sorted afterwards, those with a face that is said to be made neutral by a partly filled plane, or with a warning of a field, did no better than predicting no change, and those with a gap of over 6 eV were about 1.2 eV off. The work and the dipole are unchecked. About a fifth of the library was added after this comparison: most of its magnets, ordered alloys and semimetals, every crystal of over 24 atoms, and those with Pr, Nd or a noble gas.", "properties": {"valence offset": {"bar": "missed, with a mean error in a change of 0.92 eV, against a bar of 0.35 and 1.76 for predicting no change", "least_change_taken_as_resolved": "0.95 eV"}, "conduction offset": {"bar": "missed, with a mean error in a change of 0.70 eV, against a bar of 0.35 and 1.42 for predicting no change", "least_change_taken_as_resolved": "0.95 eV"}}}, "known_limit": "Where our DFT code holds a lanthanide's 4f shell in the core, it uses pslibrary's PAW files with an added f projector. That projector was set by agreement with VASP, so a repeat in VASP isn't wholly independent.", "warnings": ["The 4f electrons of Gd and Ho are held in the core, as for a trivalent atom, by pslibrary's PAW files with an added f projector that was set by agreement with VASP.", "Nothing tests how far the two crystals would react in time, or whether this interface could be grown. Other faces, endings or oxygen contents can give very different values."], "caution": "Some of these results are doubtful; see the notes after them.", "substrate": {"formula": "KHoS2", "space_group": "R-3m", "lattice_lengths_A": [4.0, 4.0, 21.816], "face": "(0001)", "cells_in_the_ending": 2, "outer_planes_before_relaxing": "K, S₂ at 2.2 Å", "on_the_relaxed_bare_face": "each element's outermost atom lies at a depth of 0.0 Å for K, 1.8 Å for S and 3.3 Å for Ho", "hse06_gap_eV": 3.18, "r2scan_rvv10_gap_without_spin_orbit_coupling_eV": 2.65, "spin_orbit_coupling_included": true, "bare_ionisation_energy_eV": 2.31, "bare_electron_affinity_eV": -0.87}, "film": {"formula": "Gd3GaO6", "space_group": "Cmc2_1", "lattice_lengths_A": [8.907, 11.164, 5.448], "face": "(110)", "cells_in_the_ending": 1, "outer_planes_before_relaxing": "O, GdO at 0.4 Å, GaO at 1.2 Å, GdO at 1.9 Å", "on_the_relaxed_bare_face": "each element's outermost atom lies at a depth of 0.0 Å for O, 0.3 Å for Gd and 0.8 Å for Ga", "note": "The lattice lengths are the unstrained crystal's, and the bare levels the strained film's.", "hse06_gap_eV": 5.33, "r2scan_rvv10_gap_without_spin_orbit_coupling_eV": 4.24, "spin_orbit_coupling_included": true, "bare_ionisation_energy_eV": 6.16, "bare_electron_affinity_eV": 0.83}, "fit": "3 cells of Gd₃GaO₆(110) on 8 of KHoS₂(0001), with [1-10] along [1-100], in 110.8 Å² and 276 atoms; the film is strained by −2.1% and −3.0% in the plane and +2.8% along its normal", "values": {"valence_offset_eV": -2.29, "conduction_offset_eV": -0.15, "work_of_separation_J_per_m2": 0.75, "shortest_distance_across_A": 2.49, "interface_dipole_eV": 1.56, "alignment": "between types I and II, as the two conduction edges are nearly level"}, "standard_errors": {}, "definitions": {"valence_offset_eV": "The film's valence edge less the substrate's.", "conduction_offset_eV": "The film's conduction edge less the substrate's.", "work_of_separation_J_per_m2": "The energy to part the interface into two relaxed slabs, with the film still strained.", "shortest_distance_across_A": "The shortest distance between an atom of the substrate and one of the film.", "interface_dipole_eV": "How far joining raises the film's levels against the substrate's, from where a common vacuum level puts them."}, "search": ["the learned potential PET-MAD, with D3's dispersion, relaxed 32 placings, and has a work of separation of 0.82 J/m² for this one", "KHoS₂(0001) is made neutral by a partly filled outer plane, and ends, before relaxing and in 2 cells of its face, in K, S₂ at 2.2 Å", "Gd₃GaO₆ ends, before relaxing and in one cell of its face, in O, GdO at 0.4 Å, GaO at 1.2 Å, GdO at 1.9 Å", "the potential has no spin, and was given Y in place of Ho and Y in place of Gd"], "other_endings": [], "bonding": "shortest distance across 2.49 Å (O–K, the film's atom first); contacts within 1.17 times their covalent radii and 0.7 Å of both atoms' shortest: O–K 9.0 per nm² at 2.49–2.85 Å, Ga–K 2.7 per nm² at 2.79–3.22 Å, Gd–S 1.8 per nm² at 3.26–3.38 Å", "structure": {"cell_A": [[-5.999, -3.464, 0.0], [7.999, -13.855, 0.0], [0.0, 0.0, 56.0]], "symbols": "K S S Ho Ho S S K K S S Ho Ho S S K K S S Ho Ho S S K K S S Ho Ho S S K K S S Ho Ho S S K K S S Ho Ho S S K K S S Ho Ho S S K K S S Ho Ho S S K K S S Ho Ho S S K K S S Ho Ho S S K K S S Ho Ho S S K K S S Ho Ho S S K O Gd O Ga O Gd O O Gd O O Gd O O Gd O Ga O Gd O O Gd O Ga O Gd O O Gd O O Gd O O Gd O Ga O Gd O O Gd O Ga O Gd O O Gd O O Gd O O Gd O Ga O Gd O O Gd O Ga O Gd O O Gd O O Gd O O Gd O Ga O Gd O O Gd O Ga O Gd O O Gd O O Gd O O Gd O Ga O Gd O O Gd O Ga O Gd O O Gd O O Gd O O Gd O Ga O Gd O O Gd O Ga O Gd O O Gd O O Gd O O Gd O Ga O Gd O O Gd O Ga O Gd O O Gd O O Gd O O Gd O Ga O Gd O O Gd O Ga O Gd O O Gd O O Gd O O Gd O Ga O Gd O", "substrate_atoms": 96, "positions_from_the_learned_potential_A": [[1.98, -10.41, 6.52], [0.0, -11.54, 8.4], [3.99, -11.55, 8.37], [4.01, -9.23, 9.85], [1.98, -12.71, 9.9], [2.01, -10.38, 11.38], [5.98, -10.4, 11.38], [4.0, -11.55, 13.51], [-0.0, -11.55, 13.51], [2.0, -12.7, 15.67], [4.0, -9.24, 15.67], [-0.0, -13.85, 17.15], [2.0, -10.39, 17.15], [4.0, -11.55, 18.62], [-0.0, -11.55, 18.62], [4.0, -9.24, 20.78], [2.0, -12.7, 20.78], [2.04, -10.35, 22.9], [5.96, -10.41, 22.83], [-0.05, -11.53, 24.31], [4.03, -11.53, 24.4], [4.04, -9.16, 26.0], [1.95, -12.77, 25.6], [1.93, -10.7, 27.46], [-0.02, -6.94, 6.52], [-2.0, -8.08, 8.4], [1.99, -8.08, 8.37], [2.01, -5.77, 9.85], [-0.02, -9.25, 9.9], [0.01, -6.92, 11.38], [3.98, -6.93, 11.38], [2.0, -8.08, 13.51], [-2.0, -8.08, 13.51], [-0.0, -9.24, 15.67], [2.0, -5.77, 15.67], [-2.0, -10.39, 17.15], [-0.0, -6.93, 17.15], [2.0, -8.08, 18.62], [-2.0, -8.08, 18.62], [2.0, -5.77, 20.78], [-0.0, -9.24, 20.78], [-0.0, -6.9, 22.95], [3.95, -6.9, 22.88], [-2.04, -8.06, 24.45], [2.0, -8.04, 24.45], [2.02, -5.75, 26.01], [-0.03, -9.29, 25.78], [-0.09, -7.17, 27.79], [-2.02, -3.48, 6.52], [-4.0, -4.62, 8.4], [-0.01, -4.62, 8.37], [0.01, -2.3, 9.85], [-2.02, -5.78, 9.9], [-1.99, -3.45, 11.38], [1.98, -3.47, 11.38], [-0.0, -4.62, 13.51], [-4.0, -4.62, 13.51], [-2.0, -5.77, 15.67], [-0.0, -2.31, 15.67], [-4.0, -6.93, 17.15], [-2.0, -3.46, 17.15], [-0.0, -4.62, 18.62], [-4.0, -4.62, 18.62], [-0.0, -2.31, 20.78], [-2.0, -5.77, 20.78], [-1.97, -3.46, 22.94], [1.98, -3.47, 22.92], [-4.0, -4.65, 24.43], [0.01, -4.61, 24.51], [0.06, -2.3, 26.06], [-2.03, -5.74, 25.91], [-2.28, -3.14, 27.84], [3.98, -13.87, 6.52], [2.0, -15.01, 8.4], [5.99, -15.01, 8.37], [6.01, -12.69, 9.85], [3.98, -16.18, 9.9], [4.01, -13.84, 11.38], [7.98, -13.86, 11.38], [6.0, -15.01, 13.51], [2.0, -15.01, 13.51], [4.0, -16.16, 15.67], [6.0, -12.7, 15.67], [2.0, -17.32, 17.15], [4.0, -13.85, 17.15], [6.0, -15.01, 18.62], [2.0, -15.01, 18.62], [6.0, -12.7, 20.78], [4.0, -16.16, 20.78], [4.06, -13.84, 22.9], [-0.02, -0.05, 22.87], [1.99, -15.06, 24.29], [-1.96, -1.17, 24.45], [6.05, -12.67, 26.06], [3.94, -16.15, 25.73], [3.7, -13.86, 27.55], [0.24, -2.33, 49.48], [-4.43, -4.12, 49.2], [-2.34, -3.99, 49.25], [-1.45, -2.48, 48.73], [0.2, -5.63, 48.42], [1.16, -3.73, 47.81], [-2.59, -7.31, 47.92], [-4.07, -5.13, 47.35], [-1.82, -5.26, 47.23], [-0.87, -3.16, 47.02], [1.6, -4.81, 45.89], [-2.05, -8.44, 45.71], [-1.07, -6.45, 45.5], [-2.61, -4.29, 45.15], [-1.65, -2.32, 45.07], [0.58, -2.22, 44.45], [1.31, -3.88, 44.32], [-2.95, -7.47, 43.68], [-1.85, -5.53, 43.53], [0.55, -5.22, 43.27], [-1.31, -3.22, 42.59], [0.15, -1.26, 42.32], [-3.62, -4.76, 42.18], [-2.85, -3.2, 41.53], [-1.23, -6.33, 41.38], [-0.06, -4.44, 40.78], [2.14, -4.62, 40.64], [0.56, -2.42, 40.35], [-3.21, -6.02, 40.06], [-2.2, -3.88, 39.91], [0.22, -5.55, 38.78], [2.59, -5.73, 38.63], [-2.4, -7.2, 38.34], [-3.95, -5.06, 38.05], [-2.98, -3.09, 37.9], [-0.75, -2.99, 37.32], [-0.02, -4.65, 37.17], [1.72, -4.77, 36.52], [-3.18, -6.3, 36.38], [-0.78, -5.99, 36.11], [-2.64, -3.99, 35.43], [-1.18, -2.03, 35.16], [1.05, -2.07, 35.02], [-4.2, -3.96, 34.43], [-2.59, -7.11, 34.24], [-1.38, -5.2, 33.7], [0.8, -5.36, 33.56], [-0.77, -3.16, 33.17], [1.44, -3.31, 32.96], [-3.56, -4.67, 32.83], [-1.08, -6.29, 31.77], [1.23, -6.48, 31.47], [2.19, -4.49, 31.28], [0.7, -2.26, 30.64], [-4.35, -3.74, 30.97], [-2.22, -3.79, 30.31], [-1.42, -5.4, 30.15], [0.29, -5.33, 29.52], [1.56, -3.65, 29.26], [-2.3, -6.8, 29.31], [2.9, -6.95, 49.48], [-1.77, -8.74, 49.2], [0.33, -8.61, 49.25], [1.22, -7.1, 48.73], [2.87, -10.25, 48.42], [3.83, -8.35, 47.81], [0.07, -11.93, 47.92], [-1.4, -9.75, 47.35], [0.85, -9.88, 47.23], [1.8, -7.78, 47.02], [4.27, -9.43, 45.89], [0.61, -13.05, 45.71], [1.59, -11.07, 45.5], [0.06, -8.91, 45.15], [1.01, -6.94, 45.07], [3.24, -6.84, 44.45], [3.97, -8.5, 44.32], [-0.28, -12.09, 43.68], [0.81, -10.15, 43.53], [3.22, -9.84, 43.27], [1.36, -7.84, 42.59], [2.82, -5.88, 42.32], [-0.95, -9.38, 42.18], [-0.18, -7.82, 41.53], [1.44, -10.95, 41.38], [2.61, -9.06, 40.78], [4.8, -9.24, 40.64], [3.23, -7.03, 40.35], [-0.54, -10.63, 40.06], [0.46, -8.5, 39.91], [2.89, -10.16, 38.78], [5.26, -10.35, 38.63], [0.27, -11.82, 38.34], [-1.29, -9.68, 38.05], [-0.32, -7.71, 37.9], [1.92, -7.61, 37.32], [2.64, -9.27, 37.17], [4.38, -9.39, 36.52], [-0.52, -10.91, 36.38], [1.88, -10.61, 36.11], [0.03, -8.61, 35.43], [1.49, -6.65, 35.16], [3.71, -6.69, 35.02], [-1.53, -8.58, 34.42], [0.07, -11.73, 34.25], [1.29, -9.82, 33.72], [3.47, -9.98, 33.56], [1.9, -7.78, 33.16], [4.11, -7.93, 32.96], [-0.87, -9.28, 32.83], [1.57, -10.94, 31.8], [3.9, -11.12, 31.45], [4.88, -9.12, 31.3], [3.38, -6.88, 30.68], [-1.67, -8.34, 30.98], [0.44, -8.34, 30.24], [1.21, -9.98, 30.23], [2.95, -9.96, 29.61], [4.21, -8.28, 29.31], [0.33, -11.35, 29.34], [5.57, -11.57, 49.48], [0.9, -13.36, 49.2], [2.99, -13.23, 49.25], [3.88, -11.72, 48.73], [5.54, -14.86, 48.42], [6.5, -12.97, 47.81], [2.74, -16.55, 47.92], [1.27, -14.36, 47.35], [3.51, -14.49, 47.23], [4.47, -12.4, 47.02], [6.94, -14.04, 45.89], [-4.72, -3.82, 45.71], [4.26, -15.69, 45.5], [2.73, -13.52, 45.15], [3.68, -11.56, 45.07], [5.91, -11.46, 44.45], [6.64, -13.12, 44.32], [2.38, -16.7, 43.68], [3.48, -14.76, 43.53], [5.88, -14.46, 43.27], [4.03, -12.46, 42.59], [5.49, -10.5, 42.32], [1.71, -14.0, 42.18], [2.48, -12.44, 41.53], [4.11, -15.57, 41.38], [5.27, -13.68, 40.78], [7.47, -13.86, 40.64], [5.89, -11.65, 40.35], [2.12, -15.25, 40.06], [3.13, -13.12, 39.91], [5.56, -14.78, 38.78], [-0.07, -1.11, 38.63], [2.94, -16.44, 38.34], [1.38, -14.29, 38.05], [2.35, -12.33, 37.9], [4.59, -12.23, 37.32], [5.31, -13.89, 37.17], [7.05, -14.01, 36.52], [2.15, -15.53, 36.38], [4.55, -15.23, 36.11], [2.69, -13.22, 35.43], [4.16, -11.27, 35.16], [6.38, -11.31, 35.02], [1.14, -13.2, 34.41], [2.74, -16.35, 34.24], [3.95, -14.44, 33.72], [6.14, -14.6, 33.56], [4.56, -12.41, 33.15], [6.77, -12.55, 32.96], [1.79, -13.9, 32.81], [4.25, -15.56, 31.8], [-1.44, -1.9, 31.48], [7.51, -13.75, 31.29], [6.04, -11.5, 30.62], [1.02, -12.97, 30.92], [3.14, -13.03, 30.2], [3.92, -14.67, 30.21], [5.62, -14.67, 29.48], [6.87, -12.93, 29.28], [3.02, -16.02, 29.29]], "relaxed_positions_A": [[1.98, -10.41, 6.52], [0.0, -11.54, 8.4], [3.99, -11.55, 8.37], [4.01, -9.23, 9.85], [1.98, -12.71, 9.9], [2.01, -10.38, 11.38], [5.98, -10.4, 11.38], [4.0, -11.55, 13.51], [0.0, -11.55, 13.51], [2.0, -12.7, 15.67], [4.0, -9.24, 15.67], [0.0, -13.85, 17.15], [2.0, -10.39, 17.15], [4.0, -11.55, 18.62], [0.0, -11.55, 18.62], [4.0, -9.24, 20.78], [2.0, -12.7, 20.78], [2.03, -10.35, 22.94], [5.95, -10.42, 22.87], [-0.06, -11.54, 24.31], [4.02, -11.53, 24.39], [4.04, -9.17, 25.99], [1.94, -12.78, 25.59], [1.92, -10.7, 27.43], [-0.02, -6.94, 6.52], [-2.0, -8.08, 8.4], [1.99, -8.08, 8.37], [2.01, -5.77, 9.85], [-0.02, -9.25, 9.9], [0.01, -6.92, 11.38], [3.98, -6.93, 11.38], [2.0, -8.08, 13.51], [-2.0, -8.08, 13.51], [0.0, -9.24, 15.67], [2.0, -5.77, 15.67], [-2.0, -10.39, 17.15], [0.0, -6.93, 17.15], [2.0, -8.08, 18.62], [-2.0, -8.08, 18.62], [2.0, -5.77, 20.78], [0.0, -9.24, 20.78], [-0.0, -6.89, 22.99], [3.95, -6.9, 22.92], [-2.04, -8.05, 24.45], [2.0, -8.03, 24.45], [2.03, -5.75, 26.03], [-0.03, -9.29, 25.77], [-0.08, -7.18, 27.77], [-2.02, -3.48, 6.52], [-4.0, -4.62, 8.4], [-0.01, -4.62, 8.37], [0.01, -2.3, 9.85], [-2.02, -5.78, 9.9], [-1.99, -3.45, 11.38], [1.98, -3.47, 11.38], [0.0, -4.62, 13.51], [-4.0, -4.62, 13.51], [-2.0, -5.77, 15.67], [0.0, -2.31, 15.67], [-4.0, -6.93, 17.15], [-2.0, -3.46, 17.15], [0.0, -4.62, 18.62], [-4.0, -4.62, 18.62], [0.0, -2.31, 20.78], [-2.0, -5.77, 20.78], [-1.96, -3.46, 22.99], [1.98, -3.47, 22.96], [-3.99, -4.65, 24.44], [0.01, -4.61, 24.52], [0.08, -2.31, 26.08], [-2.03, -5.73, 25.91], [-2.26, -3.12, 27.82], [3.98, -13.87, 6.52], [2.0, -15.01, 8.4], [5.99, -15.01, 8.37], [6.01, -12.69, 9.85], [3.98, -16.18, 9.9], [4.01, -13.84, 11.38], [7.98, -13.86, 11.38], [6.0, -15.01, 13.51], [2.0, -15.01, 13.51], [4.0, -16.16, 15.67], [6.0, -12.7, 15.67], [2.0, -17.32, 17.15], [4.0, -13.85, 17.15], [6.0, -15.01, 18.62], [2.0, -15.01, 18.62], [6.0, -12.7, 20.78], [4.0, -16.16, 20.78], [4.06, -13.85, 22.94], [-0.02, -0.07, 22.91], [1.99, -15.07, 24.29], [-1.96, -1.17, 24.45], [6.05, -12.68, 26.05], [3.94, -16.15, 25.72], [3.7, -13.87, 27.53], [0.24, -2.32, 49.55], [-4.43, -4.11, 49.27], [-2.34, -3.98, 49.32], [-1.44, -2.47, 48.8], [0.21, -5.62, 48.49], [1.17, -3.72, 47.88], [-2.59, -7.3, 47.99], [-4.06, -5.12, 47.42], [-1.82, -5.24, 47.3], [-0.86, -3.15, 47.09], [1.61, -4.8, 45.96], [-2.05, -8.42, 45.78], [-1.07, -6.44, 45.57], [-2.6, -4.28, 45.22], [-1.65, -2.31, 45.14], [0.58, -2.21, 44.51], [1.31, -3.87, 44.39], [-2.95, -7.45, 43.75], [-1.85, -5.51, 43.6], [0.55, -5.21, 43.34], [-1.3, -3.21, 42.66], [0.16, -1.25, 42.39], [-3.62, -4.75, 42.25], [-2.85, -3.19, 41.6], [-1.22, -6.32, 41.45], [-0.05, -4.43, 40.85], [2.14, -4.61, 40.71], [0.56, -2.4, 40.42], [-3.21, -6.0, 40.13], [-2.2, -3.87, 39.98], [0.23, -5.53, 38.85], [2.6, -5.72, 38.7], [-2.39, -7.19, 38.41], [-3.95, -5.04, 38.12], [-2.98, -3.08, 37.97], [-0.74, -2.98, 37.39], [-0.02, -4.64, 37.24], [1.72, -4.76, 36.59], [-3.18, -6.28, 36.44], [-0.78, -5.98, 36.18], [-2.63, -3.98, 35.5], [-1.17, -2.02, 35.23], [1.05, -2.06, 35.09], [-4.19, -3.96, 34.47], [-2.6, -7.13, 34.29], [-1.39, -5.2, 33.73], [0.81, -5.35, 33.57], [-0.75, -3.15, 33.22], [1.46, -3.3, 32.94], [-3.56, -4.62, 32.86], [-1.12, -6.27, 31.77], [1.21, -6.49, 31.48], [2.17, -4.49, 31.24], [0.71, -2.29, 30.64], [-4.35, -3.75, 30.92], [-2.19, -3.8, 30.28], [-1.42, -5.42, 30.11], [0.3, -5.37, 29.5], [1.53, -3.65, 29.15], [-2.3, -6.81, 29.27], [2.91, -6.94, 49.55], [-1.76, -8.73, 49.27], [0.33, -8.6, 49.32], [1.22, -7.09, 48.8], [2.87, -10.23, 48.49], [3.83, -8.34, 47.88], [0.08, -11.92, 47.99], [-1.4, -9.73, 47.42], [0.85, -9.86, 47.3], [1.8, -7.77, 47.09], [4.27, -9.41, 45.96], [0.62, -13.04, 45.78], [1.6, -11.06, 45.57], [0.06, -8.89, 45.22], [1.02, -6.93, 45.14], [3.25, -6.82, 44.51], [3.98, -8.49, 44.39], [-0.28, -12.07, 43.75], [0.82, -10.13, 43.6], [3.22, -9.83, 43.34], [1.36, -7.82, 42.66], [2.82, -5.87, 42.39], [-0.95, -9.37, 42.25], [-0.18, -7.81, 41.6], [1.44, -10.93, 41.45], [2.61, -9.05, 40.85], [4.81, -9.23, 40.71], [3.23, -7.02, 40.42], [-0.54, -10.62, 40.13], [0.47, -8.48, 39.98], [2.89, -10.15, 38.85], [5.26, -10.33, 38.7], [0.27, -11.8, 38.41], [-1.28, -9.66, 38.12], [-0.31, -7.7, 37.97], [1.92, -7.6, 37.39], [2.65, -9.26, 37.24], [4.39, -9.38, 36.59], [-0.51, -10.9, 36.44], [1.89, -10.6, 36.18], [0.03, -8.59, 35.5], [1.49, -6.64, 35.23], [3.72, -6.68, 35.09], [-1.52, -8.58, 34.47], [0.06, -11.75, 34.3], [1.29, -9.82, 33.75], [3.48, -9.97, 33.57], [1.91, -7.77, 33.22], [4.13, -7.91, 32.94], [-0.87, -9.23, 32.86], [1.54, -10.92, 31.8], [3.89, -11.12, 31.46], [4.87, -9.13, 31.26], [3.38, -6.91, 30.71], [-1.67, -8.34, 30.93], [0.47, -8.35, 30.21], [1.22, -9.99, 30.21], [2.95, -10.0, 29.59], [4.18, -8.27, 29.24], [0.34, -11.36, 29.31], [5.57, -11.56, 49.55], [0.9, -13.35, 49.27], [3.0, -13.21, 49.32], [3.89, -11.7, 48.8], [5.54, -14.85, 48.49], [6.5, -12.96, 47.88], [2.74, -16.53, 47.99], [1.27, -14.35, 47.42], [3.52, -14.48, 47.3], [4.47, -12.39, 47.09], [6.94, -14.03, 45.96], [-4.72, -3.8, 45.78], [4.26, -15.68, 45.57], [2.73, -13.51, 45.22], [3.68, -11.55, 45.14], [5.91, -11.44, 44.51], [6.64, -13.11, 44.39], [2.39, -16.69, 43.75], [3.48, -14.75, 43.6], [5.89, -14.45, 43.34], [4.03, -12.44, 42.66], [5.49, -10.49, 42.39], [1.72, -13.99, 42.25], [2.49, -12.43, 41.6], [4.11, -15.55, 41.45], [5.28, -13.67, 40.85], [7.47, -13.84, 40.71], [5.9, -11.64, 40.42], [2.13, -15.24, 40.13], [3.13, -13.1, 39.98], [5.56, -14.77, 38.85], [-0.07, -1.1, 38.7], [2.94, -16.42, 38.41], [1.38, -14.28, 38.12], [2.35, -12.32, 37.97], [4.59, -12.21, 37.39], [5.31, -13.88, 37.24], [7.05, -14.0, 36.59], [2.15, -15.52, 36.44], [4.55, -15.22, 36.18], [2.7, -13.21, 35.5], [4.16, -11.25, 35.23], [6.38, -11.29, 35.09], [1.15, -13.19, 34.46], [2.72, -16.36, 34.3], [3.95, -14.44, 33.75], [6.14, -14.59, 33.58], [4.58, -12.39, 33.22], [6.79, -12.53, 32.94], [1.79, -13.85, 32.85], [4.22, -15.54, 31.8], [-1.45, -1.9, 31.48], [7.5, -13.75, 31.25], [6.06, -11.53, 30.66], [1.03, -12.97, 30.88], [3.19, -13.03, 30.19], [3.94, -14.68, 30.19], [5.63, -14.71, 29.45], [6.84, -12.93, 29.2], [3.02, -16.02, 29.27]], "largest_force_eV_per_A": 0.015}, "notes_on_the_results": {"warnings": ["KHoS₂'s bare levels, and so the dipole, are those of its partly filled plane, and may be far from a real surface's. So may the line-up, where the crystals hardly bond.", "In the slab of Gd₃GaO₆, the elements' potentials have shifted from the bulk's by amounts that differ by 0.26 eV, and their mean places its edges."]}, "run_times": ["structure search with the learned potential PET-MAD and D3 (276 atoms): 579 s on 16 vCPUs (AMD EPYC).", "r²SCAN+rVV10 potentials and edges of a bulk crystal in our DFT code (4 atoms): 6 s on 16 vCPUs (AMD EPYC).", "HSE06 band edges of a bulk crystal in our DFT code (4 atoms): 18 s on 16 vCPUs (AMD EPYC).", "r²SCAN+rVV10 potentials and edges of a bulk crystal in our DFT code (20 atoms): 8 s on 16 vCPUs (AMD EPYC).", "HSE06 band edges of a bulk crystal in our DFT code (20 atoms): 67 s on 60 vCPUs (AMD EPYC).", "r²SCAN+rVV10 relaxation of a slab in our DFT code (276 atoms): 3,293 s on 60 vCPUs (Intel Xeon).", "r²SCAN+rVV10 single point of a slab in our DFT code (276 atoms): 1,307 s on 60 vCPUs (Intel Xeon).", "r²SCAN+rVV10 relaxation of a slab in our DFT code (96 atoms): 104 s on 16 vCPUs (Intel Xeon).", "r²SCAN+rVV10 single point of a slab in our DFT code (96 atoms): 140 s on 16 vCPUs (Intel Xeon).", "r²SCAN+rVV10 relaxation of a slab in our DFT code (180 atoms): 2,280 s on 16 vCPUs (Intel Xeon).", "r²SCAN+rVV10 single point of a slab in our DFT code (180 atoms): 1,220 s on 16 vCPUs (Intel Xeon)."]}